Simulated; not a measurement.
{"material": "P4₂/nmc ZrO₂(100) on P2₁3 FeSi(110)", "family": "junctions of semiconductors and insulators", "design": {"substrate": "FeSi", "film": "ZrO2 P4_2/nmc", "fit": 1}, "method": "One abrupt interface between two stoichiometric slabs in vacuum, at 0 K, with the film strained to the substrate. Indices are on the axes of each space group's standard setting. Each crystal was relaxed beforehand in r²SCAN+rVV10 in VASP. The learned potential PET-MAD ranked its faces and endings, and with D3 chose the arrangement, and but for magnetic metals and some other magnets set the film's thinning and inner displacements and each slab's far face, which DFT holds as they are. r²SCAN+rVV10 in our DFT code (PAW, 480 eV, dipole correction) relaxed up to 6 Å on each side of the interface, and the same atoms of each slab alone, for up to three pairs of endings. The values are those of the pair with the highest work of separation less the cost of its two cuts, which is the potential's less what the bare slabs gain in DFT. Band edges are those of the unstrained bulk crystals in HSE06, plus any spin–orbit shift from r²SCAN in VASP, lined up by the atoms' potentials in each slab's middle, and followed to the interface along any field there.", "check_against_measurements": {"summary": "The valence offsets were compared with published measurements on 103 pairs, whatever face was measured, and the conduction offsets on 40, many of them derived from measured gaps. They were 0.91 and 0.93 eV off (root mean square). Half of the valence offsets were within 0.38 eV, but 19 missed by over 1 eV, and the worst by 3.9 eV. Sorted afterwards, those with a face that is said to be made neutral by a partly filled plane, or with a warning of a field, did no better than predicting no change, and those with a gap of over 6 eV were about 1.2 eV off. The work and the dipole are unchecked. About a fifth of the library was added after this comparison: most of its magnets, ordered alloys and semimetals, every crystal of over 24 atoms, and those with Pr, Nd or a noble gas.", "properties": {"valence offset": {"bar": "missed, with a mean error in a change of 0.92 eV, against a bar of 0.35 and 1.76 for predicting no change", "least_change_taken_as_resolved": "0.95 eV"}, "conduction offset": {"bar": "missed, with a mean error in a change of 0.70 eV, against a bar of 0.35 and 1.42 for predicting no change", "least_change_taken_as_resolved": "0.95 eV"}}}, "warnings": ["FeSi is taken to have no magnetic order, and so has no spin here, whether or not r²SCAN would give it a moment.", "Nothing tests how far the two crystals would react in time, or whether this interface could be grown. Other faces, endings or oxygen contents can give very different values."], "caution": "Some of these results are doubtful; see the notes after them.", "substrate": {"formula": "FeSi", "space_group": "P2_13", "lattice_lengths_A": [4.399, 4.399, 4.399], "face": "(110)", "cells_in_the_ending": 1, "outer_planes_before_relaxing": "Si, FeSi at 0.6 Å, Fe₂ at 1.3 Å, FeSi at 2.1 Å", "on_the_relaxed_bare_face": "each element's outermost atom lies at a depth of 0.0 Å for Si and 0.6 Å for Fe", "hse06_gap_eV": 1.46, "r2scan_rvv10_gap_without_spin_orbit_coupling_eV": 0.33, "spin_orbit_coupling_included": false, "bare_ionisation_energy_eV": 5.96, "bare_electron_affinity_eV": 4.5}, "film": {"formula": "ZrO2", "space_group": "P4_2/nmc", "lattice_lengths_A": [3.596, 3.596, 5.201], "face": "(100)", "cells_in_the_ending": 1, "outer_planes_before_relaxing": "ZrO₂, ZrO₂ at 1.8 Å", "on_the_relaxed_bare_face": "each element's outermost atom lies at a depth of 0.0 Å for O and 0.3 Å for Zr", "note": "The lattice lengths are the unstrained crystal's, and the bare levels the strained film's.", "hse06_gap_eV": 5.69, "r2scan_rvv10_gap_without_spin_orbit_coupling_eV": 4.58, "spin_orbit_coupling_included": true, "bare_ionisation_energy_eV": 6.94, "bare_electron_affinity_eV": 1.24}, "fit": "3 cells of ZrO₂(100) on 2 of FeSi(110), with [011] along [1-10], in 54.7 Å² and 227 atoms; the film is strained by −0.1% and −2.4% in the plane and +0.6% along its normal", "values": {"valence_offset_eV": -3.37, "conduction_offset_eV": 0.87, "work_of_separation_J_per_m2": 1.6, "shortest_distance_across_A": 1.7, "interface_dipole_eV": -2.39, "alignment": "straddling (type I), with the lower conduction edge in FeSi and the higher valence edge in FeSi"}, "standard_errors": {}, "definitions": {"valence_offset_eV": "The film's valence edge less the substrate's.", "conduction_offset_eV": "The film's conduction edge less the substrate's.", "work_of_separation_J_per_m2": "The energy to part the interface into two relaxed slabs, with the film still strained.", "shortest_distance_across_A": "The shortest distance between an atom of the substrate and one of the film.", "interface_dipole_eV": "How far joining raises the film's levels against the substrate's, from where a common vacuum level puts them."}, "search": ["the learned potential PET-MAD, with D3's dispersion, relaxed 32 placings, and has a work of separation of 1.95 J/m² for this one", "FeSi ends, before relaxing and in one cell of its face, in Si, FeSi at 0.6 Å, Fe₂ at 1.3 Å, FeSi at 2.1 Å", "ZrO₂ ends, before relaxing and in one cell of its face, in ZrO₂, ZrO₂ at 1.8 Å"], "other_endings": [], "bonding": "shortest distance across 1.70 Å (O–Si, the film's atom first); contacts within 1.17 times their covalent radii and 0.7 Å of both atoms' shortest: O–Si 5.5 per nm² at 1.70–1.79 Å, O–Fe 3.7 per nm² at 2.05–2.10 Å, Zr–Fe 5.5 per nm² at 2.62–3.27 Å, Zr–Si 3.7 per nm² at 2.86–3.22 Å", "structure": {"cell_A": [[0.0, 6.221, 0.0], [-8.797, 0.0, 0.0], [0.0, 0.0, 57.6]], "symbols": "Si Fe Si Fe Fe Fe Si Si Si Fe Si Fe Fe Fe Si Si Si Fe Si Fe Fe Fe Si Si Si Fe Si Fe Fe Fe Si Si Si Fe Si Fe Fe Fe Si Si Si Fe Si Fe Fe Fe Si Si Si Fe Si Fe Fe Fe Si Si Si Fe Si Fe Fe Fe Si Si Si Fe Si Fe Fe Fe Si Si Si Fe Si Fe Fe Fe Si Si Si Fe Si Fe Fe Fe Si Si Si Fe Si Fe Fe Fe Si Si Si Fe Si Fe Fe Fe Si Si Si Fe Si Fe Fe Fe Si Si Si Fe Si Fe Fe Fe Si Si Si Fe Si Fe Fe Fe Si Si Zr O O Zr O O Zr O O Zr O O Zr O O Zr O O Zr O O Zr O O Zr O O Zr O O Zr O O Zr O O Zr O O Zr O O Zr O O Zr O O Zr O O Zr O O Zr O O Zr O O Zr O O Zr O O Zr O O Zr O O Zr O O Zr O O Zr O O Zr O O Zr O O Zr O O Zr O O Zr O O Zr O O", "substrate_atoms": 128, "positions_from_the_learned_potential_A": [[-1.74, 6.09, 6.77], [-3.93, 5.55, 7.34], [-2.65, 3.68, 7.36], [-0.47, 3.19, 8.0], [-2.67, 1.53, 8.16], [-1.7, 5.34, 8.9], [-0.42, 1.02, 8.68], [-3.99, 4.69, 9.43], [-1.79, 3.08, 9.8], [-3.92, 2.4, 10.37], [-2.6, 0.59, 10.38], [-0.49, 0.01, 11.09], [-2.69, 4.66, 11.25], [-1.71, 2.25, 11.93], [-0.4, 4.09, 11.93], [-4.0, 1.56, 12.49], [-1.8, 0.0, 12.91], [-3.9, 5.52, 13.48], [-2.6, 3.68, 13.48], [-0.5, 3.11, 14.18], [-2.7, 1.56, 14.33], [-1.7, 5.37, 15.04], [-0.4, 0.99, 15.04], [-4.0, 4.67, 15.6], [-1.8, 3.11, 16.02], [-3.9, 2.41, 16.59], [-2.6, 0.57, 16.59], [-0.5, 0.0, 17.29], [-2.7, 4.67, 17.44], [-1.7, 2.26, 18.15], [-0.4, 4.1, 18.15], [-4.0, 1.56, 18.71], [-1.8, 0.0, 19.13], [-3.9, 5.52, 19.7], [-2.6, 3.68, 19.7], [-0.5, 3.11, 20.4], [-2.7, 1.56, 20.55], [-1.7, 5.37, 21.26], [-0.4, 0.99, 21.26], [-4.0, 4.67, 21.82], [-1.8, 3.11, 22.24], [-3.9, 2.41, 22.81], [-2.6, 0.57, 22.81], [-0.5, 0.0, 23.51], [-2.7, 4.67, 23.66], [-1.7, 2.26, 24.37], [-0.4, 4.1, 24.37], [-4.0, 1.56, 24.93], [-1.8, 0.0, 25.35], [-3.9, 5.52, 25.9], [-2.6, 3.68, 25.92], [-0.5, 3.11, 26.63], [-2.69, 1.56, 26.78], [-1.7, 5.36, 27.45], [-0.4, 0.98, 27.47], [-3.97, 4.67, 28.01], [-1.76, 3.11, 28.53], [-3.88, 2.42, 29.06], [-2.57, 0.59, 29.05], [-0.51, 0.07, 29.68], [-2.69, 4.67, 29.85], [-1.59, 2.3, 30.67], [-0.52, 4.33, 30.84], [-3.93, 1.02, 31.02], [-6.14, 6.09, 6.77], [-8.33, 5.55, 7.34], [-7.05, 3.68, 7.36], [-4.87, 3.19, 8.0], [-7.07, 1.53, 8.16], [-6.1, 5.34, 8.9], [-4.82, 1.02, 8.68], [-8.39, 4.69, 9.43], [-6.19, 3.08, 9.8], [-8.32, 2.4, 10.37], [-7.0, 0.59, 10.38], [-4.89, 0.01, 11.09], [-7.09, 4.66, 11.25], [-6.11, 2.25, 11.93], [-4.8, 4.09, 11.93], [-8.4, 1.56, 12.49], [-6.2, 0.0, 12.91], [-8.3, 5.52, 13.48], [-7.0, 3.68, 13.48], [-4.9, 3.11, 14.18], [-7.09, 1.56, 14.33], [-6.1, 5.37, 15.04], [-4.8, 0.99, 15.04], [-8.4, 4.67, 15.6], [-6.2, 3.11, 16.02], [-8.3, 2.41, 16.59], [-7.0, 0.57, 16.59], [-4.9, 0.0, 17.29], [-7.09, 4.67, 17.44], [-6.1, 2.26, 18.15], [-4.8, 4.1, 18.15], [-8.4, 1.56, 18.71], [-6.2, 0.0, 19.13], [-8.3, 5.52, 19.7], [-7.0, 3.68, 19.7], [-4.9, 3.11, 20.4], [-7.09, 1.56, 20.55], [-6.1, 5.37, 21.26], [-4.8, 0.99, 21.26], [-8.4, 4.67, 21.82], [-6.2, 3.11, 22.24], [-8.3, 2.41, 22.81], [-7.0, 0.57, 22.81], [-4.9, 0.0, 23.51], [-7.09, 4.67, 23.66], [-6.1, 2.26, 24.37], [-4.8, 4.1, 24.37], [-8.4, 1.56, 24.93], [-6.2, 0.0, 25.35], [-8.31, 5.52, 25.92], [-7.01, 3.68, 25.92], [-4.89, 3.1, 26.62], [-7.1, 1.55, 26.77], [-6.13, 5.34, 27.42], [-4.8, 0.98, 27.45], [-8.41, 4.69, 28.07], [-6.18, 3.09, 28.49], [-8.26, 2.45, 29.0], [-7.03, 0.54, 29.08], [-4.94, 6.22, 29.52], [-7.14, 4.64, 29.92], [-5.96, 2.25, 30.69], [-4.87, 4.19, 30.37], [-8.21, 1.5, 31.03], [-6.96, 5.14, 50.51], [-4.85, 5.02, 50.83], [-6.25, 3.03, 50.78], [-4.05, 6.14, 49.18], [-6.2, 6.22, 48.96], [-7.68, 4.13, 48.93], [-7.14, 4.88, 47.02], [-5.12, 4.63, 47.03], [-6.59, 2.56, 47.15], [-4.23, 5.88, 45.31], [-6.31, 6.06, 45.31], [-7.77, 3.99, 45.31], [-7.17, 4.85, 43.5], [-5.1, 4.67, 43.5], [-6.57, 2.59, 43.5], [-4.23, 5.88, 41.69], [-6.31, 6.06, 41.69], [-7.77, 3.99, 41.69], [-7.17, 4.85, 39.88], [-5.1, 4.67, 39.88], [-6.57, 2.59, 39.88], [-4.23, 5.88, 38.07], [-6.31, 6.06, 38.07], [-7.77, 3.99, 38.07], [-7.19, 4.87, 36.29], [-5.09, 4.71, 36.22], [-6.54, 2.63, 36.25], [-4.24, 5.91, 34.52], [-6.37, 6.1, 34.44], [-7.81, 3.98, 34.44], [-7.04, 4.85, 32.65], [-5.01, 4.8, 32.85], [-6.47, 2.72, 32.63], [-4.03, 3.06, 50.51], [-1.92, 2.95, 50.83], [-3.32, 0.96, 50.78], [-1.12, 4.07, 49.18], [-3.27, 4.14, 48.96], [-4.74, 2.06, 48.93], [-4.21, 2.81, 47.02], [-2.19, 2.56, 47.03], [-3.65, 0.49, 47.15], [-1.3, 3.81, 45.31], [-3.38, 3.99, 45.31], [-4.84, 1.92, 45.31], [-4.24, 2.77, 43.5], [-2.17, 2.6, 43.5], [-3.64, 0.52, 43.5], [-1.3, 3.81, 41.69], [-3.38, 3.99, 41.69], [-4.84, 1.92, 41.69], [-4.24, 2.77, 39.88], [-2.17, 2.6, 39.88], [-3.64, 0.52, 39.88], [-1.3, 3.81, 38.07], [-3.38, 3.99, 38.07], [-4.84, 1.92, 38.07], [-4.21, 2.78, 36.33], [-2.11, 2.6, 36.23], [-3.62, 0.57, 36.31], [-1.25, 3.82, 34.43], [-3.35, 3.98, 34.55], [-4.82, 1.87, 34.5], [-4.21, 2.95, 32.87], [-2.15, 2.7, 32.66], [-3.51, 0.58, 32.6], [-1.1, 0.99, 50.51], [-7.78, 0.87, 50.83], [-0.39, 5.11, 50.78], [-6.99, 2.0, 49.18], [-0.34, 2.07, 48.96], [-1.81, 6.2, 48.93], [-1.28, 0.73, 47.02], [-8.05, 0.48, 47.03], [-0.72, 4.64, 47.15], [-7.17, 1.74, 45.31], [-0.44, 1.92, 45.31], [-1.91, 6.07, 45.31], [-1.31, 0.7, 43.5], [-8.03, 0.52, 43.5], [-0.7, 4.67, 43.5], [-7.17, 1.74, 41.69], [-0.44, 1.92, 41.69], [-1.91, 6.07, 41.69], [-1.31, 0.7, 39.88], [-8.03, 0.52, 39.88], [-0.7, 4.67, 39.88], [-7.17, 1.74, 38.07], [-0.44, 1.92, 38.07], [-1.91, 6.07, 38.07], [-1.29, 0.7, 36.32], [-8.03, 0.56, 36.27], [-0.66, 4.67, 36.26], [-7.13, 1.8, 34.42], [-0.44, 1.86, 34.37], [-1.96, 6.01, 34.51], [-1.32, 0.72, 32.76], [-7.92, 0.67, 32.55], [-0.6, 4.77, 32.57]], "relaxed_positions_A": [[-1.74, 6.09, 6.77], [-3.93, 5.55, 7.34], [-2.65, 3.68, 7.36], [-0.47, 3.19, 8.0], [-2.67, 1.53, 8.16], [-1.7, 5.34, 8.9], [-0.42, 1.02, 8.68], [-3.99, 4.69, 9.43], [-1.79, 3.08, 9.8], [-3.92, 2.4, 10.37], [-2.6, 0.59, 10.38], [-0.49, 0.01, 11.09], [-2.69, 4.66, 11.25], [-1.71, 2.25, 11.93], [-0.4, 4.09, 11.93], [-4.0, 1.56, 12.49], [-1.8, 0.0, 12.91], [-3.9, 5.52, 13.48], [-2.6, 3.68, 13.48], [-0.5, 3.11, 14.18], [-2.7, 1.56, 14.33], [-1.7, 5.37, 15.04], [-0.4, 0.99, 15.04], [-4.0, 4.67, 15.6], [-1.8, 3.11, 16.02], [-3.9, 2.41, 16.59], [-2.6, 0.57, 16.59], [-0.5, 0.0, 17.29], [-2.7, 4.67, 17.44], [-1.7, 2.26, 18.15], [-0.4, 4.1, 18.15], [-4.0, 1.56, 18.71], [-1.8, 0.0, 19.13], [-3.9, 5.52, 19.7], [-2.6, 3.68, 19.7], [-0.5, 3.11, 20.4], [-2.7, 1.56, 20.55], [-1.7, 5.37, 21.26], [-0.4, 0.99, 21.26], [-4.0, 4.67, 21.82], [-1.8, 3.11, 22.24], [-3.9, 2.41, 22.81], [-2.6, 0.57, 22.81], [-0.5, 0.0, 23.51], [-2.7, 4.67, 23.66], [-1.7, 2.26, 24.37], [-0.4, 4.1, 24.37], [-4.0, 1.56, 24.93], [-1.8, 0.0, 25.35], [-3.9, 5.52, 25.9], [-2.6, 3.68, 25.93], [-0.5, 3.11, 26.64], [-2.69, 1.56, 26.78], [-1.71, 5.37, 27.45], [-0.39, 0.99, 27.49], [-3.97, 4.68, 28.01], [-1.77, 3.12, 28.53], [-3.91, 2.43, 29.06], [-2.59, 0.59, 29.03], [-0.53, 0.03, 29.67], [-2.69, 4.68, 29.87], [-1.63, 2.29, 30.73], [-0.49, 4.32, 30.87], [-3.89, 0.97, 31.04], [-6.14, 6.09, 6.77], [-8.33, 5.55, 7.34], [-7.05, 3.68, 7.36], [-4.87, 3.19, 8.0], [-7.07, 1.53, 8.16], [-6.1, 5.34, 8.9], [-4.82, 1.02, 8.68], [-8.39, 4.69, 9.43], [-6.19, 3.08, 9.8], [-8.32, 2.4, 10.37], [-7.0, 0.59, 10.38], [-4.89, 0.01, 11.09], [-7.09, 4.66, 11.25], [-6.11, 2.25, 11.93], [-4.8, 4.09, 11.93], [-8.4, 1.56, 12.49], [-6.2, 0.0, 12.91], [-8.3, 5.52, 13.48], [-7.0, 3.68, 13.48], [-4.9, 3.11, 14.18], [-7.09, 1.56, 14.33], [-6.1, 5.37, 15.04], [-4.8, 0.99, 15.04], [-8.4, 4.67, 15.6], [-6.2, 3.11, 16.02], [-8.3, 2.41, 16.59], [-7.0, 0.57, 16.59], [-4.9, 0.0, 17.29], [-7.09, 4.67, 17.44], [-6.1, 2.26, 18.15], [-4.8, 4.1, 18.15], [-8.4, 1.56, 18.71], [-6.2, 0.0, 19.13], [-8.3, 5.52, 19.7], [-7.0, 3.68, 19.7], [-4.9, 3.11, 20.4], [-7.09, 1.56, 20.55], [-6.1, 5.37, 21.26], [-4.8, 0.99, 21.26], [-8.4, 4.67, 21.82], [-6.2, 3.11, 22.24], [-8.3, 2.41, 22.81], [-7.0, 0.57, 22.81], [-4.9, 0.0, 23.51], [-7.09, 4.67, 23.66], [-6.1, 2.26, 24.37], [-4.8, 4.1, 24.37], [-8.4, 1.56, 24.93], [-6.2, 0.0, 25.35], [-8.31, 5.52, 25.91], [-7.01, 3.68, 25.93], [-4.9, 3.1, 26.63], [-7.1, 1.55, 26.77], [-6.12, 5.34, 27.42], [-4.79, 0.98, 27.45], [-8.4, 4.69, 28.08], [-6.2, 3.1, 28.5], [-8.29, 2.44, 29.05], [-7.05, 0.53, 29.03], [-4.95, 6.21, 29.54], [-7.14, 4.65, 29.95], [-5.94, 2.26, 30.71], [-4.87, 4.19, 30.36], [-8.18, 1.37, 31.02], [-6.92, 5.13, 50.56], [-4.8, 5.01, 50.87], [-6.2, 3.03, 50.82], [-4.01, 6.14, 49.23], [-6.15, 6.21, 49.0], [-7.63, 4.12, 48.98], [-7.1, 4.87, 47.06], [-5.07, 4.63, 47.07], [-6.54, 2.56, 47.19], [-4.19, 5.88, 45.35], [-6.26, 6.06, 45.35], [-7.73, 3.99, 45.35], [-7.12, 4.84, 43.54], [-5.05, 4.66, 43.54], [-6.52, 2.59, 43.54], [-4.19, 5.88, 41.73], [-6.26, 6.06, 41.73], [-7.73, 3.99, 41.73], [-7.12, 4.84, 39.93], [-5.05, 4.66, 39.92], [-6.52, 2.59, 39.92], [-4.19, 5.88, 38.12], [-6.26, 6.06, 38.12], [-7.73, 3.99, 38.12], [-7.15, 4.86, 36.3], [-5.05, 4.69, 36.28], [-6.5, 2.59, 36.29], [-4.21, 5.9, 34.54], [-6.34, 6.09, 34.53], [-7.75, 3.97, 34.48], [-7.01, 4.8, 32.68], [-5.0, 4.78, 32.92], [-6.42, 2.69, 32.65], [-3.98, 3.06, 50.56], [-1.87, 2.94, 50.87], [-3.27, 0.96, 50.82], [-1.07, 4.07, 49.23], [-3.22, 4.14, 49.0], [-4.7, 2.05, 48.98], [-4.17, 2.8, 47.06], [-2.14, 2.55, 47.07], [-3.61, 0.48, 47.19], [-1.26, 3.8, 45.35], [-3.33, 3.98, 45.35], [-4.79, 1.91, 45.35], [-4.19, 2.77, 43.54], [-2.12, 2.59, 43.54], [-3.59, 0.51, 43.54], [-1.26, 3.8, 41.73], [-3.33, 3.98, 41.73], [-4.79, 1.91, 41.73], [-4.19, 2.77, 39.93], [-2.12, 2.59, 39.92], [-3.59, 0.51, 39.92], [-1.26, 3.8, 38.12], [-3.33, 3.98, 38.12], [-4.79, 1.91, 38.12], [-4.17, 2.77, 36.33], [-2.09, 2.58, 36.3], [-3.59, 0.54, 36.35], [-1.22, 3.78, 34.45], [-3.3, 3.97, 34.59], [-4.76, 1.87, 34.5], [-4.16, 2.94, 32.84], [-2.09, 2.66, 32.74], [-3.48, 0.54, 32.63], [-1.05, 0.98, 50.56], [-7.74, 0.87, 50.87], [-0.34, 5.1, 50.82], [-6.94, 1.99, 49.23], [-0.29, 2.06, 49.0], [-1.77, 6.2, 48.98], [-1.23, 0.73, 47.06], [-8.01, 0.48, 47.07], [-0.68, 4.63, 47.19], [-7.12, 1.73, 45.35], [-0.4, 1.91, 45.35], [-1.86, 6.06, 45.35], [-1.26, 0.69, 43.54], [-7.98, 0.52, 43.54], [-0.66, 4.66, 43.54], [-7.12, 1.73, 41.73], [-0.4, 1.91, 41.73], [-1.86, 6.06, 41.73], [-1.26, 0.69, 39.93], [-7.98, 0.52, 39.92], [-0.66, 4.66, 39.92], [-7.12, 1.73, 38.12], [-0.4, 1.91, 38.12], [-1.86, 6.06, 38.12], [-1.25, 0.68, 36.33], [-8.0, 0.53, 36.36], [-0.64, 4.65, 36.3], [-7.08, 1.79, 34.43], [-0.39, 1.84, 34.45], [-1.92, 6.01, 34.54], [-1.29, 0.7, 32.78], [-7.89, 0.65, 32.58], [-0.55, 4.71, 32.61]], "largest_force_eV_per_A": 0.058}, "notes_on_the_results": {"warnings": ["Alone, the slab of FeSi has states deep in its gap, as a face that isn't fully reconstructed does. Its bare levels, the dipole and the work may therefore be far from a real surface's, and so may the line-up where the crystals hardly bond.", "The joined cell has next to no gap in r²SCAN, so the offsets depend on how the states there are filled."]}, "run_times": ["structure search with the learned potential PET-MAD and D3 (227 atoms): 513 s on 16 vCPUs (AMD EPYC).", "r²SCAN+rVV10 potentials and edges of a bulk crystal in our DFT code, 2 runs (6 to 8 atoms): 4 to 6 s each on 16 vCPUs (AMD EPYC).", "HSE06 band edges of a bulk crystal in our DFT code, 2 runs (6 to 8 atoms): 6 to 10 s each on 16 vCPUs (AMD EPYC).", "r²SCAN+rVV10 relaxation of a slab in our DFT code, 3 runs (99 to 227 atoms): 93 to 1,840 s each on 16 vCPUs (AMD EPYC, Intel Xeon).", "r²SCAN+rVV10 single point of a slab in our DFT code, 3 runs (99 to 227 atoms): 63 to 884 s each on 16 vCPUs (Intel Xeon)."]}